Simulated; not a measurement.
{"material": "P2₁/m HfTe₃(001) on I4/m Ga₂Te₅(121)", "family": "metals on semiconductors and insulators", "design": {"substrate": "Ga2Te5", "film": "HfTe3", "fit": 1}, "method": "One abrupt interface between two stoichiometric slabs in vacuum, at 0 K, with the film strained to the substrate. Indices are on the axes of each space group's standard setting. Each crystal was relaxed beforehand in r²SCAN+rVV10 in VASP. The learned potential PET-MAD ranked its faces and endings, and with D3 chose the arrangement, and but for magnetic metals and some other magnets set the film's thinning and inner displacements and each slab's far face, which DFT holds as they are. r²SCAN+rVV10 in our DFT code (PAW, 480 eV, dipole correction) relaxed up to 6 Å on each side of the interface, and the same atoms of each slab alone, for up to three pairs of endings. The values are those of the pair with the highest work of separation less the cost of its two cuts, which is the potential's less what the bare slabs gain in DFT. Band edges are those of the unstrained bulk crystals in HSE06, plus any spin–orbit shift from r²SCAN in VASP, lined up by the atoms' potentials in each slab's middle, and followed to the interface along any field there.", "check_against_measurements": {"summary": "The barriers were compared with published measurements on 249 pairs, whatever face was measured and with a pair's two barriers related by its measured gap, and were 0.45 eV off for electrons and 0.53 for holes (root mean square), with the largest misses on wide gaps. Their differences between two substrates under one metal beat predicting none, though for electrons only narrowly without the gaps of over 5 eV, but those between two metals on one substrate didn't: they were 0.44 eV off against 0.38, though 70% of those measured at 0.2 eV or more had the right sign. The works were compared with those of 62 pairs, mostly from liquid drops on ceramics or glass and then raised by 28% (the median by which the solid metals' calculated surface energies exceed their liquids' measured surface tensions), and were 0.76 J/m² too high on average, most of all on nitrides, SiC and diamond, and their differences were worse than predicting none (1.04 against 0.54 J/m²). The dipole is unchecked. Where two metals' barriers were calculated to differ by 0.65 eV or more, the measured difference was typically a third of that, so a ranking of metals is the calculation's, and may not hold in real contacts. The 25 electron barriers that were calculated at 0.6 eV or less, with 1.5 eV or more for holes, were 0.5 eV too low on average. About a fifth of the library was added after this comparison: most of its magnets, ordered alloys and semimetals, every crystal of over 24 atoms, and those with Pr, Nd or a noble gas. Eleven electron barriers with those metals, seven of them Cr's, were then 0.77 eV off, or 0.43 without Cr on BN, which was 2.2 eV too low. Three more were stopped unfinished.", "properties": {"electron barrier": {"bar": "missed, with an error in a change of substrate of 0.63 eV, against a bar of 0.40 and 1.31 for predicting no change", "least_change_taken_as_resolved": "0.65 eV"}, "hole barrier": {"bar": "missed, with an error in a change of substrate of 0.80 eV, against a bar of 0.40 and 1.71 for predicting no change", "least_change_taken_as_resolved": "0.8 eV"}}, "failed": {"a barrier's change between two metals on one substrate": "an error of 0.44 eV, against a bar of 0.40 and 0.38 for predicting no change", "work of separation": "an error in a change of 1.04 J/m², against a bar of 0.45 and 0.54 for predicting no change"}}, "known_limit": "Against measurements of liquid metals on crystals with a gap, this method's works of separation did worse than predicting no change. They are those of ideal, clean faces, and can be many times the measured ones, above all on diamond, SiC and nitrides.", "warnings": ["Nothing tests how far the two crystals would react in time, or whether this interface could be grown. Other faces, endings or oxygen contents can give very different values."], "substrate": {"formula": "Ga2Te5", "space_group": "I4/m", "lattice_lengths_A": [8.016, 8.016, 6.861], "face": "(121)", "cells_in_the_ending": 1, "outer_planes_before_relaxing": "Ga, Te at 0.3 Å, Te₃ at 0.8 Å, Te at 1.3 Å", "on_the_relaxed_bare_face": "each element's outermost atom lies at a depth of 0.0 Å for Te and 0.7 Å for Ga", "hse06_gap_eV": 1.5, "r2scan_rvv10_gap_without_spin_orbit_coupling_eV": 1.18, "spin_orbit_coupling_included": true, "bare_ionisation_energy_eV": 5.74, "bare_electron_affinity_eV": 4.24}, "film": {"formula": "HfTe3", "space_group": "P2_1/m", "lattice_lengths_A": [5.902, 3.93, 10.174], "face": "(001)", "cells_in_the_ending": 1, "outer_planes_before_relaxing": "Te₂, Hf at 1.7 Å, Te at 2.8 Å", "on_the_relaxed_bare_face": "each element's outermost atom lies at a depth of 0.0 Å for Te and 1.7 Å for Hf", "note": "The lattice lengths are the unstrained crystal's, and the bare levels the strained film's.", "bare_work_function_eV": 4.97}, "fit": "6 cells of HfTe₃(001) on 2 of Ga₂Te₅(121), with [100] along [11-3], in 138.8 Å² and 194 atoms; the film is strained by +0.5% and −0.8% in the plane and +0.3% along its normal", "values": {"electron_barrier_eV": 0.93, "hole_barrier_eV": 0.57, "work_of_separation_J_per_m2": 0.27, "shortest_distance_across_A": 3.6, "interface_dipole_eV": -0.2}, "standard_errors": {}, "definitions": {"electron_barrier_eV": "The substrate's conduction edge less the Fermi level.", "hole_barrier_eV": "The Fermi level less the substrate's valence edge.", "work_of_separation_J_per_m2": "The energy to part the interface into two relaxed slabs, with the film still strained.", "shortest_distance_across_A": "The shortest distance between an atom of the substrate and one of the film.", "interface_dipole_eV": "How far joining raises the film's levels against the substrate's, from where a common vacuum level puts them."}, "search": ["the learned potential PET-MAD, with D3's dispersion, relaxed 32 placings, and has a work of separation of 0.28 J/m² for this one", "Ga₂Te₅ ends, before relaxing and in one cell of its face, in Ga, Te at 0.3 Å, Te₃ at 0.8 Å, Te at 1.3 Å", "HfTe₃ ends, before relaxing and in one cell of its face, in Te₂, Hf at 1.7 Å, Te at 2.8 Å"], "other_endings": [], "bonding": "shortest distance across 3.60 Å (Te–Ga, the film's atom first); contacts within 1.17 times their covalent radii and 0.7 Å of both atoms' shortest: none", "structure": {"cell_A": [[-5.329, 10.472, 0.0], [-7.922, -10.472, 0.0], [0.0, 0.0, 53.76]], "symbols": "Ga Te Te Te Te Te Ga Ga Te Te Te Te Te Ga Ga Te Te Te Te Te Ga Ga Te Te Te Te Te Ga Ga Te Te Te Te Te Ga Ga Te Te Te Te Te Ga Ga Te Te Te Te Te Ga Ga Te Te Te Te Te Ga Ga Te Te Te Te Te Ga Ga Te Te Te Te Te Ga Ga Te Te Te Te Te Ga Ga Te Te Te Te Te Ga Ga Te Te Te Te Te Ga Ga Te Te Te Te Te Ga Te Te Hf Te Te Hf Te Te Te Te Hf Te Te Hf Te Te Te Te Hf Te Te Hf Te Te Te Te Hf Te Te Hf Te Te Te Te Hf Te Te Hf Te Te Te Te Hf Te Te Hf Te Te Te Te Hf Te Te Hf Te Te Te Te Hf Te Te Hf Te Te Te Te Hf Te Te Hf Te Te Te Te Hf Te Te Hf Te Te Te Te Hf Te Te Hf Te Te Te Te Hf Te Te Hf Te Te", "substrate_atoms": 98, "positions_from_the_learned_potential_A": [[-8.05, -5.01, 7.64], [-10.44, -4.46, 6.93], [-3.81, 0.03, 7.36], [-0.94, 1.81, 7.68], [-5.25, 3.42, 7.49], [-5.69, 7.82, 8.02], [-9.64, -2.3, 8.17], [-4.53, 0.23, 9.83], [-0.58, 0.56, 10.15], [-8.65, -5.49, 10.59], [-4.85, 6.8, 10.75], [-10.28, -2.06, 10.79], [-3.79, 2.4, 11.17], [-7.68, -7.74, 11.5], [-9.46, -5.27, 13.08], [-4.15, 5.51, 13.39], [-12.2, -0.51, 13.75], [-3.07, 1.2, 13.88], [-8.5, -7.56, 14.01], [-8.62, -3.11, 14.37], [-11.23, -2.8, 14.67], [-13.01, -0.33, 16.26], [-9.0, -0.02, 16.56], [-2.5, 4.42, 16.93], [-7.92, -4.34, 17.06], [-4.13, 7.85, 17.18], [-5.55, 1.82, 17.55], [-1.54, 2.13, 17.85], [-3.31, 4.6, 19.44], [-5.92, 4.91, 19.74], [-7.35, -1.11, 20.1], [-4.85, 0.6, 20.23], [-2.35, 2.32, 20.36], [-10.4, -3.71, 20.73], [-5.09, 7.07, 21.03], [-8.23, -0.98, 22.59], [-10.81, -0.61, 22.94], [-4.32, 3.85, 23.21], [-9.7, -4.98, 23.38], [-7.23, -3.22, 23.51], [-0.77, 1.23, 23.94], [-3.45, 1.58, 24.21], [-4.99, 4.19, 25.79], [-8.99, -6.13, 26.09], [-9.35, -1.63, 26.44], [-7.03, 0.02, 26.49], [-4.25, 1.83, 26.66], [-4.0, 6.42, 26.71], [-8.21, -3.84, 27.19], [-6.76, 5.46, 7.64], [-3.81, -4.46, 6.93], [-10.44, 0.03, 7.36], [-7.57, 1.81, 7.68], [-6.55, -7.05, 7.49], [-6.99, -2.65, 8.02], [-3.02, -2.3, 8.17], [-11.16, 0.23, 9.83], [-7.21, 0.56, 10.15], [-7.35, 4.99, 10.59], [-6.14, -3.67, 10.75], [-3.65, -2.06, 10.79], [-10.42, 2.4, 11.17], [-6.39, 2.73, 11.5], [-8.16, 5.2, 13.08], [-5.44, -4.96, 13.39], [-5.57, -0.51, 13.75], [-9.7, 1.2, 13.88], [-7.2, 2.92, 14.01], [-7.33, 7.36, 14.37], [-4.61, -2.8, 14.67], [-6.39, -0.33, 16.26], [-2.37, -0.02, 16.56], [-9.12, 4.42, 16.93], [-6.63, 6.14, 17.06], [-5.42, -2.62, 17.18], [-6.85, -8.65, 17.55], [-8.16, 2.13, 17.85], [-4.61, -5.87, 19.44], [-7.22, -5.56, 19.74], [-6.05, 9.36, 20.1], [-11.47, 0.6, 20.23], [-8.98, 2.32, 20.36], [-3.77, -3.71, 20.73], [-6.39, -3.4, 21.03], [-1.59, -0.96, 22.59], [-4.18, -0.63, 22.93], [-5.59, -6.59, 23.24], [-8.4, 5.58, 23.45], [-5.92, 7.29, 23.51], [-7.37, 1.19, 23.92], [-10.01, 1.6, 24.2], [-6.35, -6.34, 25.8], [-7.59, 4.56, 26.26], [-2.65, -1.65, 26.47], [-0.34, 0.05, 26.43], [-10.8, 1.82, 26.66], [-5.65, -4.14, 26.96], [-6.5, 6.82, 27.17], [-7.08, 4.76, 46.83], [-5.81, 2.23, 46.81], [-4.68, 4.37, 45.16], [-3.35, 1.75, 43.99], [-6.45, 3.5, 42.97], [-5.11, 0.88, 41.82], [-4.0, 3.01, 40.17], [-5.38, 5.75, 40.11], [-6.45, 3.48, 36.75], [-5.15, 0.99, 36.7], [-4.04, 3.12, 35.05], [-5.38, 5.75, 33.87], [-5.82, 2.25, 32.87], [-7.17, 4.82, 31.72], [-3.34, 1.85, 30.15], [-4.77, 4.49, 30.03], [-4.42, -0.47, 46.83], [-3.14, -3.01, 46.81], [-2.02, -0.86, 45.16], [-6.01, 6.99, 43.99], [-3.78, -1.73, 42.97], [-7.78, 6.11, 41.82], [-6.66, 8.25, 40.17], [-2.72, 0.51, 40.11], [-3.78, -1.75, 36.75], [-7.82, 6.22, 36.7], [-6.71, 8.35, 35.05], [-2.7, 0.51, 33.92], [-3.15, -2.98, 32.88], [-4.47, -0.32, 31.74], [-6.17, 7.03, 30.03], [-2.09, -0.7, 30.09], [-3.55, 6.51, 46.83], [-2.28, 3.97, 46.81], [-9.08, -4.35, 45.16], [-7.74, -6.98, 43.99], [-2.92, 5.25, 42.97], [-1.58, 2.62, 41.82], [-8.39, -5.71, 40.17], [-9.77, -2.98, 40.11], [-2.92, 5.23, 36.75], [-1.63, 2.73, 36.7], [-8.43, -5.61, 35.05], [-9.75, -3.02, 33.86], [-2.27, 4.02, 32.85], [-3.62, 6.59, 31.68], [-7.69, -7.0, 29.97], [-9.0, -4.27, 29.92], [-0.89, 1.27, 46.83], [-4.94, 9.21, 46.81], [-11.74, 0.88, 45.16], [-10.41, -1.74, 43.99], [-0.25, 0.01, 42.97], [-4.25, 7.86, 41.82], [-11.05, -0.48, 40.17], [-7.11, -8.21, 40.11], [-0.25, -0.01, 36.75], [-4.29, 7.97, 36.7], [-11.1, -0.37, 35.05], [-7.09, -8.23, 33.91], [-4.95, 9.2, 32.86], [-0.93, 1.4, 31.74], [-10.42, -1.76, 30.08], [-11.8, 0.9, 30.11], [-7.95, -2.22, 46.83], [-6.67, -4.75, 46.81], [-5.55, -2.61, 45.16], [-4.21, -5.23, 43.99], [-7.31, -3.48, 42.97], [-5.98, -6.11, 41.82], [-4.86, -3.97, 40.17], [-6.24, -1.23, 40.11], [-7.31, -3.5, 36.75], [-6.02, -5.99, 36.7], [-4.91, -3.86, 35.05], [-6.24, -1.24, 33.9], [-6.67, -4.74, 32.87], [-7.97, -2.11, 31.7], [-4.23, -5.22, 30.12], [-5.52, -2.48, 30.11], [-10.61, 3.02, 46.83], [-9.34, 0.48, 46.81], [-8.21, 2.63, 45.16], [-6.88, 0.0, 43.99], [-9.98, 1.76, 42.97], [-8.64, -0.87, 41.82], [-7.53, 1.27, 40.17], [-8.91, 4.0, 40.11], [-9.98, 1.74, 36.75], [-8.68, -0.76, 36.7], [-7.57, 1.37, 35.05], [-8.91, 3.97, 33.91], [-9.32, 0.49, 32.87], [-10.67, 3.09, 31.7], [-6.87, 0.03, 30.0], [-8.29, 2.71, 30.0]], "relaxed_positions_A": [[-8.05, -5.01, 7.64], [-10.44, -4.46, 6.93], [-3.81, 0.03, 7.36], [-0.94, 1.81, 7.68], [-5.25, 3.42, 7.49], [-5.69, 7.82, 8.02], [-9.64, -2.3, 8.17], [-4.53, 0.23, 9.83], [-0.58, 0.56, 10.15], [-8.65, -5.49, 10.59], [-4.85, 6.8, 10.75], [-10.28, -2.06, 10.79], [-3.79, 2.4, 11.17], [-7.68, -7.74, 11.5], [-9.46, -5.27, 13.08], [-4.15, 5.51, 13.39], [-12.2, -0.51, 13.75], [-3.07, 1.2, 13.88], [-8.5, -7.56, 14.01], [-8.62, -3.11, 14.37], [-11.23, -2.8, 14.67], [-13.01, -0.33, 16.26], [-9.0, -0.02, 16.56], [-2.5, 4.42, 16.93], [-7.92, -4.34, 17.06], [-4.13, 7.85, 17.18], [-5.55, 1.82, 17.55], [-1.54, 2.13, 17.85], [-3.31, 4.6, 19.44], [-5.92, 4.91, 19.74], [-7.35, -1.11, 20.1], [-4.85, 0.6, 20.23], [-2.35, 2.32, 20.36], [-10.4, -3.71, 20.73], [-5.09, 7.07, 21.03], [-8.23, -0.95, 22.59], [-10.81, -0.6, 22.92], [-4.32, 3.87, 23.22], [-9.74, -4.98, 23.35], [-7.24, -3.19, 23.5], [-0.76, 1.22, 23.95], [-3.44, 1.59, 24.22], [-4.98, 4.15, 25.81], [-8.97, -6.08, 26.1], [-9.32, -1.56, 26.5], [-7.0, 0.08, 26.44], [-4.19, 1.82, 26.68], [-4.06, 6.39, 26.81], [-8.0, -3.73, 26.67], [-6.76, 5.46, 7.64], [-3.81, -4.46, 6.93], [-10.44, 0.03, 7.36], [-7.57, 1.81, 7.68], [-6.55, -7.05, 7.49], [-6.99, -2.65, 8.02], [-3.02, -2.3, 8.17], [-11.16, 0.23, 9.83], [-7.21, 0.56, 10.15], [-7.35, 4.99, 10.59], [-6.14, -3.67, 10.75], [-3.65, -2.06, 10.79], [-10.42, 2.4, 11.17], [-6.39, 2.73, 11.5], [-8.16, 5.2, 13.08], [-5.44, -4.96, 13.39], [-5.57, -0.51, 13.75], [-9.7, 1.2, 13.88], [-7.2, 2.92, 14.01], [-7.33, 7.36, 14.37], [-4.61, -2.8, 14.67], [-6.39, -0.33, 16.26], [-2.37, -0.02, 16.56], [-9.12, 4.42, 16.93], [-6.63, 6.14, 17.06], [-5.42, -2.62, 17.18], [-6.85, -8.65, 17.55], [-8.16, 2.13, 17.85], [-4.61, -5.87, 19.44], [-7.22, -5.56, 19.74], [-6.05, 9.36, 20.1], [-11.47, 0.6, 20.23], [-8.98, 2.32, 20.36], [-3.77, -3.71, 20.73], [-6.39, -3.4, 21.03], [-1.61, -0.94, 22.58], [-4.19, -0.6, 22.92], [-5.62, -6.61, 23.22], [-8.46, 5.51, 23.37], [-5.97, 7.29, 23.49], [-7.36, 1.22, 23.9], [-10.02, 1.6, 24.21], [-6.33, -6.37, 25.81], [-7.61, 4.47, 26.16], [-2.7, -1.59, 26.49], [-0.37, 0.06, 26.45], [-10.78, 1.8, 26.68], [-5.51, -4.18, 26.93], [-6.56, 6.82, 26.58], [-7.07, 4.75, 46.98], [-5.8, 2.21, 46.95], [-4.67, 4.36, 45.3], [-3.34, 1.73, 44.14], [-6.44, 3.49, 43.11], [-5.1, 0.86, 41.96], [-3.99, 3.0, 40.32], [-5.37, 5.73, 40.26], [-6.44, 3.47, 36.89], [-5.15, 0.97, 36.85], [-4.03, 3.1, 35.2], [-5.36, 5.72, 34.04], [-5.81, 2.23, 33.02], [-7.13, 4.82, 31.89], [-3.31, 1.77, 30.28], [-4.76, 4.47, 30.15], [-4.41, -0.49, 46.98], [-3.13, -3.02, 46.95], [-2.01, -0.88, 45.3], [-6.01, 6.97, 44.14], [-3.77, -1.75, 43.11], [-7.77, 6.1, 41.96], [-6.65, 8.23, 40.32], [-2.71, 0.5, 40.26], [-3.77, -1.77, 36.89], [-7.81, 6.21, 36.85], [-6.7, 8.34, 35.2], [-2.69, 0.49, 34.07], [-3.14, -3.0, 33.03], [-4.46, -0.36, 31.91], [-6.03, 6.96, 30.2], [-2.07, -0.73, 30.23], [-3.55, 6.49, 46.98], [-2.27, 3.96, 46.95], [-9.07, -4.37, 45.3], [-7.73, -6.99, 44.14], [-2.91, 5.23, 43.11], [-1.57, 2.61, 41.96], [-8.38, -5.73, 40.32], [-9.77, -2.99, 40.26], [-2.91, 5.21, 36.89], [-1.62, 2.72, 36.85], [-8.43, -5.62, 35.2], [-9.75, -3.02, 34.03], [-2.27, 3.99, 33.02], [-3.61, 6.57, 31.87], [-7.7, -6.98, 30.14], [-9.1, -4.22, 30.06], [-0.88, 1.26, 46.98], [-4.93, 9.19, 46.95], [-11.73, 0.87, 45.3], [-10.4, -1.76, 44.14], [-0.25, -0.0, 43.11], [-4.24, 7.84, 41.96], [-11.05, -0.49, 40.32], [-7.1, -8.23, 40.26], [-0.25, -0.02, 36.89], [-4.28, 7.95, 36.85], [-11.09, -0.39, 35.2], [-7.08, -8.23, 34.05], [-4.94, 9.21, 33.03], [-0.93, 1.38, 31.91], [-10.42, -1.77, 30.23], [-11.84, 0.96, 30.2], [-7.94, -2.24, 46.98], [-6.66, -4.77, 46.95], [-5.54, -2.62, 45.3], [-4.21, -5.25, 44.14], [-7.3, -3.49, 43.11], [-5.97, -6.12, 41.96], [-4.85, -3.98, 40.32], [-6.24, -1.25, 40.26], [-7.3, -3.51, 36.89], [-6.01, -6.01, 36.85], [-4.9, -3.88, 35.2], [-6.24, -1.26, 34.04], [-6.67, -4.75, 33.02], [-8.0, -2.14, 31.86], [-4.17, -5.24, 30.25], [-5.56, -2.49, 30.24], [-10.6, 3.0, 46.98], [-9.33, 0.47, 46.95], [-8.2, 2.61, 45.3], [-6.87, -0.01, 44.14], [-9.97, 1.74, 43.11], [-8.63, -0.88, 41.96], [-7.52, 1.25, 40.32], [-8.9, 3.99, 40.26], [-9.97, 1.72, 36.89], [-8.68, -0.77, 36.85], [-7.56, 1.36, 35.2], [-8.9, 3.96, 34.05], [-9.32, 0.48, 33.01], [-10.66, 3.09, 31.87], [-6.86, -0.02, 30.11], [-8.29, 2.72, 30.11]], "largest_force_eV_per_A": 0.078}, "run_times": ["structure search with the learned potential PET-MAD and D3 (194 atoms): 377 s on 16 vCPUs (AMD EPYC).", "r²SCAN+rVV10 potentials and edges of a bulk crystal in our DFT code (7 atoms): 7 s on 16 vCPUs (Intel Xeon).", "HSE06 band edges of a bulk crystal in our DFT code (7 atoms): 8 s on 16 vCPUs (AMD EPYC).", "r²SCAN+rVV10 relaxation of a slab in our DFT code, 3 runs (96 to 194 atoms): 197 to 898 s each on 16 vCPUs (AMD EPYC).", "r²SCAN+rVV10 single point of a slab in our DFT code (194 atoms): 698 s on 60 vCPUs (AMD EPYC).", "r²SCAN+rVV10 single point of a slab in our DFT code, 2 runs (96 to 98 atoms): 262 to 307 s each on 16 vCPUs (AMD EPYC, Intel Xeon)."]}